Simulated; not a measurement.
{"series": "Thermal ALD from Rh(C2H4)2(acac) and Si2H6", "what_changes": "the film or its face", "about": "These values are gathered from the members' own records, and the series may have further members that aren't given here. A pair of members is compared in the methods that have both. The methods disagree on it if two put it in opposite orders, each by more than any stated margin, and it's otherwise too close to tell if one is within that margin. Signs are counted likewise. A percentage is null where the mean size is within the margin. Agreement between methods doesn't show that they're right.", "quantities": [{"quantity": "the lowest temperature at which one dose of the precursor by itself leaves a C atom a nm² in broken ligands, in K", "methods_and_checks": ["Our own mean-field simulations of thermal ALD on one face of the film, every 25 °C from 50 to 650 °C, with rate constants from plane-wave DFT: rev-vdW-DF2's structures and vibrations, and each functional's single points. Doses are 10 Pa of the precursor for 2 s and 100 Pa of each co-reactant for 10 s. optB88-vdW is close kin to rev-vdW-DF2, and RPBE has no dispersion, which can give a molecule a false barrier to landing. The model has only the film's own surface and buries free carbon only where a quantity says so, so it can miss the decomposition that ends a real window. It assumes that by-products never return, so that an uphill cycle can run, that a dose of Si or B limits itself, and that just one layer of a compound film can react in a cycle, and mixes freely. It also assumes that H and a co-reactant's own species don't crowd the precursor's, though in DFT's layers they do. Many windows rest on that, so a note gives rev-vdW-DF2's value with shared crowding where it differs. Each cycle has its own list of steps, whose choice can change a carbon-bearing precursor's growth hundreds of times, and decide whether there is any. A full layer can jam, since a step's products need their whole size in it, which can give a false lack of growth. Growth can be very sensitive to those sizes: making one residue 7% smaller cut one cycle's a hundredfold, and giving fragments that differ only in H their own sizes, in place of one, moved some onsets by over 200 K, in several functionals alike. Growth counts as the film's where it's near its composition, the precursor doesn't go on depositing with its residues, and no one foreign solid stays favoured, with over one atom a nm² of its foreign elements on the face, through all the doses (in unlimited growth, the precursor's) of the last cycle, or of most of the last ones where they swing. One usually is after some dose, so a real film may be impure. Growth doesn't count as self-limited where a longer dose of the precursor, or of a co-reactant with Al or Zn, was found to raise the deposit steeply, to several layers. All four functionals put every checked deposition from a halide, a carbonyl or RuO4 too far uphill, by about half of its enthalpy's mean size, so a lack of growth, or etching, may be false even where they agree. This model missed our pass mark against published processes (70% of each outcome right, and temperatures within 50 K, better than guessing their median and 75% in order). So did an earlier version, whose cases guided its changes. It ran at its own doses, on flat faces, and is fitted to no case, but wasn't built blind to any. Growth counted, self-limited or not, at any temperature that the paper tried, unless one foreign solid stayed favoured. The figures are rev-vdW-DF2's. Its new cases are too few for a pass. Of 6 processes that grew the metal, it grew it in 3, but all of those are just old cases with one more dose. In 6 that grew an oxide or a nitride, it grew no metal, but nothing else either. For 7 precursors, its temperatures of decomposition were a mean 219 K from the published ones (42% of the absolute temperature; +162 K with its sign), or 120 K (23%; +40 K) if their carbon can become graphite, against 85 K for guessing their median. Many of the published ones are only upper bounds, and one is disputed. On the old cases, which are no test of the changes, it grew the metal in 19 of the 24 that did (RPBE in 4, and rev-vdW-DF2 in 2 if every adsorbate crowds every other), and wrongly in 3 of the 11 that didn't. It was off by 78 K (16%; +58 K) in 18 lowest reported temperatures of growth, against 47 K for guessing, and by 267 K (50%; +255 K) in 8 of decomposition, or 126 K (24%; +37 K) with graphite, against 86 K. Temperatures outside 50 to 650 °C count as those ends, and without graphite 9 of the 15 precursors didn't decompose below 650 °C. Most of the processes that grew the metal burn the ligands of Ru, Rh or Ir, and none confirms the model's growth from a chloride, or of a silicide or an aluminide. The model also missed our pass mark on published processes for Co, Cu, Ni, Pt, W and four nitrides, with no silicide or aluminide among them. They were listed beforehand, but the model was then changed after runs on closely related cycles, and a few weren't calculated. In rev-vdW-DF2 it grew the metal in 13 of 15 that did (7 if every adsorbate crowds every other, and 4 in RPBE), though two of those were only a Cu precursor's own decomposition. The count stayed at 13 until more of nitrogen's steps were added, which made it 14, but that came after these results had been seen, so the gain is no test. It grew the metal in just 2 of 12 more that had been set aside as poorer tests. It grew a conducting nitride in 2 of 10 that did, and only from 450 °C. Of 28 that gave an oxide, another nitride or nothing, it wrongly grew the conductor in 11 (4 with that crowding), and nothing in 14. With O₂ or O₃ as the only co-reactant, all 12 processes of Co, Cu, Ni and W really gave oxides, but it gave the metal in 7. It was off by a mean 122 K (23% of the absolute temperature; +89 K with its sign) in 11 lowest reported temperatures of growth, most of all on the nitrides, against 79 K for guessing their median. In 11 temperatures of decomposition, many only bounds and none on Cu or Ni, it was off by 264 K (51%; +264 K), or 135 K (26%; +84 K) with graphite, against 66 K. Those figures count as 650 °C the 2 that didn't grow below that, and the 7 that didn't decompose (1 with graphite)."], "members": [{"member": "Rh(100)", "note": "None up to 923 K in RPBE. Perhaps lower in rev-vdW-DF2, r²SCAN+rVV10 and optB88-vdW. The precursor's carbon has no sink in the model's main runs, so any that stays shuts the face, and limits the growth by assumption. A lack of deposition by the precursor alone, or a window's upper end, is therefore no sign that it's stable. In the other limit, if its carbon can also become graphite with no barrier, which may be too easy, the precursor alone first goes on depositing at 175 °C in rev-vdW-DF2. Only bare C atoms and chains become graphite, so any other fragments can jam the face, and delay that by over 100 K.", "rev-vdW-DF2": 323.0, "r²SCAN+rVV10": 323.0, "optB88-vdW": 323.0}, {"member": "Rh(111)", "note": "None up to 923 K in RPBE. Perhaps lower in rev-vdW-DF2, r²SCAN+rVV10 and optB88-vdW. The precursor's carbon has no sink in the model's main runs, so any that stays shuts the face, and limits the growth by assumption. A lack of deposition by the precursor alone, or a window's upper end, is therefore no sign that it's stable. In the other limit, if its carbon can also become graphite with no barrier, which may be too easy, the precursor alone first goes on depositing at 150 °C in rev-vdW-DF2. Only bare C atoms and chains become graphite, so any other fragments can jam the face, and delay that by over 100 K. Near or below the simulated amounts of CHC*, DFT's layers rebuild the face or react, so their saturation is unsure, and a real face may go on reacting.", "rev-vdW-DF2": 323.0, "r²SCAN+rVV10": 323.0, "optB88-vdW": 323.0}, {"member": "Rh(211)", "note": "None up to 923 K in RPBE. Perhaps lower in rev-vdW-DF2, r²SCAN+rVV10 and optB88-vdW. In the model all sites are alike, and each fragment and top has the best place that was found, so on this face every site can act as the step's edge, and the terraces have no paths of their own. The precursor's carbon has no sink in the model's main runs, so any that stays shuts the face, and limits the growth by assumption. A lack of deposition by the precursor alone, or a window's upper end, is therefore no sign that it's stable. In the other limit, if its carbon can also become graphite with no barrier, which may be too easy, the precursor alone first goes on depositing at 150 °C in rev-vdW-DF2. Only bare C atoms and chains become graphite, so any other fragments can jam the face, and delay that by over 100 K. Near or below the simulated amounts of C*, DFT's layers rebuild the face or react, so their saturation is unsure, and a real face may go on reacting.", "rev-vdW-DF2": 323.0, "r²SCAN+rVV10": 323.0, "optB88-vdW": 323.0}], "agreement": {"margin": 25.0, "all methods": {"on_each_member's_sign": {"agree": 3, "disagree": 0}, "on_each_pair's_order": {"agree": 0, "disagree": 0, "too_close_to_tell": 3}}, "r²SCAN+rVV10 against rev-vdW-DF2": {"on_each_member's_sign": {"agree": 3, "disagree": 0}, "on_each_pair's_order": {"agree": 0, "disagree": 0, "too_close_to_tell": 3}, "mean_difference": 0.0, "mean_absolute_difference_as_percent_of_the_mean_size": 0.0, "mean_absolute_difference_in_changes_between_members_as_percent_of_their_mean_size": null}, "optB88-vdW against rev-vdW-DF2": {"on_each_member's_sign": {"agree": 3, "disagree": 0}, "on_each_pair's_order": {"agree": 0, "disagree": 0, "too_close_to_tell": 3}, "mean_difference": 0.0, "mean_absolute_difference_as_percent_of_the_mean_size": 0.0, "mean_absolute_difference_in_changes_between_members_as_percent_of_their_mean_size": null}}}, {"quantity": "the lowest temperature at which the precursor by itself goes on depositing if its carbon can also become graphite with no barrier, in K", "methods_and_checks": ["Our own mean-field simulations of thermal ALD on one face of the film, every 25 °C from 50 to 650 °C, with rate constants from plane-wave DFT: rev-vdW-DF2's structures and vibrations, and each functional's single points. Doses are 10 Pa of the precursor for 2 s and 100 Pa of each co-reactant for 10 s. optB88-vdW is close kin to rev-vdW-DF2, and RPBE has no dispersion, which can give a molecule a false barrier to landing. The model has only the film's own surface and buries free carbon only where a quantity says so, so it can miss the decomposition that ends a real window. It assumes that by-products never return, so that an uphill cycle can run, that a dose of Si or B limits itself, and that just one layer of a compound film can react in a cycle, and mixes freely. It also assumes that H and a co-reactant's own species don't crowd the precursor's, though in DFT's layers they do. Many windows rest on that, so a note gives rev-vdW-DF2's value with shared crowding where it differs. Each cycle has its own list of steps, whose choice can change a carbon-bearing precursor's growth hundreds of times, and decide whether there is any. A full layer can jam, since a step's products need their whole size in it, which can give a false lack of growth. Growth can be very sensitive to those sizes: making one residue 7% smaller cut one cycle's a hundredfold, and giving fragments that differ only in H their own sizes, in place of one, moved some onsets by over 200 K, in several functionals alike. Growth counts as the film's where it's near its composition, the precursor doesn't go on depositing with its residues, and no one foreign solid stays favoured, with over one atom a nm² of its foreign elements on the face, through all the doses (in unlimited growth, the precursor's) of the last cycle, or of most of the last ones where they swing. One usually is after some dose, so a real film may be impure. Growth doesn't count as self-limited where a longer dose of the precursor, or of a co-reactant with Al or Zn, was found to raise the deposit steeply, to several layers. All four functionals put every checked deposition from a halide, a carbonyl or RuO4 too far uphill, by about half of its enthalpy's mean size, so a lack of growth, or etching, may be false even where they agree. This model missed our pass mark against published processes (70% of each outcome right, and temperatures within 50 K, better than guessing their median and 75% in order). So did an earlier version, whose cases guided its changes. It ran at its own doses, on flat faces, and is fitted to no case, but wasn't built blind to any. Growth counted, self-limited or not, at any temperature that the paper tried, unless one foreign solid stayed favoured. The figures are rev-vdW-DF2's. Its new cases are too few for a pass. Of 6 processes that grew the metal, it grew it in 3, but all of those are just old cases with one more dose. In 6 that grew an oxide or a nitride, it grew no metal, but nothing else either. For 7 precursors, its temperatures of decomposition were a mean 219 K from the published ones (42% of the absolute temperature; +162 K with its sign), or 120 K (23%; +40 K) if their carbon can become graphite, against 85 K for guessing their median. Many of the published ones are only upper bounds, and one is disputed. On the old cases, which are no test of the changes, it grew the metal in 19 of the 24 that did (RPBE in 4, and rev-vdW-DF2 in 2 if every adsorbate crowds every other), and wrongly in 3 of the 11 that didn't. It was off by 78 K (16%; +58 K) in 18 lowest reported temperatures of growth, against 47 K for guessing, and by 267 K (50%; +255 K) in 8 of decomposition, or 126 K (24%; +37 K) with graphite, against 86 K. Temperatures outside 50 to 650 °C count as those ends, and without graphite 9 of the 15 precursors didn't decompose below 650 °C. Most of the processes that grew the metal burn the ligands of Ru, Rh or Ir, and none confirms the model's growth from a chloride, or of a silicide or an aluminide. The model also missed our pass mark on published processes for Co, Cu, Ni, Pt, W and four nitrides, with no silicide or aluminide among them. They were listed beforehand, but the model was then changed after runs on closely related cycles, and a few weren't calculated. In rev-vdW-DF2 it grew the metal in 13 of 15 that did (7 if every adsorbate crowds every other, and 4 in RPBE), though two of those were only a Cu precursor's own decomposition. The count stayed at 13 until more of nitrogen's steps were added, which made it 14, but that came after these results had been seen, so the gain is no test. It grew the metal in just 2 of 12 more that had been set aside as poorer tests. It grew a conducting nitride in 2 of 10 that did, and only from 450 °C. Of 28 that gave an oxide, another nitride or nothing, it wrongly grew the conductor in 11 (4 with that crowding), and nothing in 14. With O₂ or O₃ as the only co-reactant, all 12 processes of Co, Cu, Ni and W really gave oxides, but it gave the metal in 7. It was off by a mean 122 K (23% of the absolute temperature; +89 K with its sign) in 11 lowest reported temperatures of growth, most of all on the nitrides, against 79 K for guessing their median. In 11 temperatures of decomposition, many only bounds and none on Cu or Ni, it was off by 264 K (51%; +264 K), or 135 K (26%; +84 K) with graphite, against 66 K. Those figures count as 650 °C the 2 that didn't grow below that, and the 7 that didn't decompose (1 with graphite)."], "members": [{"member": "Rh(100)", "note": "No temperature can be given in RPBE. The precursor's carbon has no sink in the model's main runs, so any that stays shuts the face, and limits the growth by assumption. A lack of deposition by the precursor alone, or a window's upper end, is therefore no sign that it's stable. In the other limit, if its carbon can also become graphite with no barrier, which may be too easy, the precursor alone first goes on depositing at 175 °C in rev-vdW-DF2. Only bare C atoms and chains become graphite, so any other fragments can jam the face, and delay that by over 100 K.", "rev-vdW-DF2": 448.0, "r²SCAN+rVV10": 473.0, "optB88-vdW": 423.0}, {"member": "Rh(111)", "note": "No temperature can be given in RPBE. The precursor's carbon has no sink in the model's main runs, so any that stays shuts the face, and limits the growth by assumption. A lack of deposition by the precursor alone, or a window's upper end, is therefore no sign that it's stable. In the other limit, if its carbon can also become graphite with no barrier, which may be too easy, the precursor alone first goes on depositing at 150 °C in rev-vdW-DF2. Only bare C atoms and chains become graphite, so any other fragments can jam the face, and delay that by over 100 K. Near or below the simulated amounts of CHC*, DFT's layers rebuild the face or react, so their saturation is unsure, and a real face may go on reacting.", "rev-vdW-DF2": 423.0, "r²SCAN+rVV10": 448.0, "optB88-vdW": 423.0}, {"member": "Rh(211)", "note": "No temperature can be given in RPBE. In the model all sites are alike, and each fragment and top has the best place that was found, so on this face every site can act as the step's edge, and the terraces have no paths of their own. The precursor's carbon has no sink in the model's main runs, so any that stays shuts the face, and limits the growth by assumption. A lack of deposition by the precursor alone, or a window's upper end, is therefore no sign that it's stable. In the other limit, if its carbon can also become graphite with no barrier, which may be too easy, the precursor alone first goes on depositing at 150 °C in rev-vdW-DF2. Only bare C atoms and chains become graphite, so any other fragments can jam the face, and delay that by over 100 K. Near or below the simulated amounts of C*, DFT's layers rebuild the face or react, so their saturation is unsure, and a real face may go on reacting.", "rev-vdW-DF2": 423.0, "r²SCAN+rVV10": 448.0, "optB88-vdW": 423.0}], "agreement": {"margin": 25.0, "all methods": {"on_each_member's_sign": {"agree": 3, "disagree": 0}, "on_each_pair's_order": {"agree": 0, "disagree": 0, "too_close_to_tell": 3}}, "r²SCAN+rVV10 against rev-vdW-DF2": {"on_each_member's_sign": {"agree": 3, "disagree": 0}, "on_each_pair's_order": {"agree": 0, "disagree": 0, "too_close_to_tell": 3}, "mean_difference": 25.0, "mean_absolute_difference_as_percent_of_the_mean_size": 5.8, "mean_absolute_difference_in_changes_between_members_as_percent_of_their_mean_size": null}, "optB88-vdW against rev-vdW-DF2": {"on_each_member's_sign": {"agree": 3, "disagree": 0}, "on_each_pair's_order": {"agree": 0, "disagree": 0, "too_close_to_tell": 3}, "mean_difference": -8.33, "mean_absolute_difference_as_percent_of_the_mean_size": 1.9, "mean_absolute_difference_in_changes_between_members_as_percent_of_their_mean_size": null}}}, {"quantity": "the width of the film's window of self-limited growth up to 400 °C, in K (25 for each temperature in it)", "methods_and_checks": ["Our own mean-field simulations of thermal ALD on one face of the film, every 25 °C from 50 to 650 °C, with rate constants from plane-wave DFT: rev-vdW-DF2's structures and vibrations, and each functional's single points. Doses are 10 Pa of the precursor for 2 s and 100 Pa of each co-reactant for 10 s. optB88-vdW is close kin to rev-vdW-DF2, and RPBE has no dispersion, which can give a molecule a false barrier to landing. The model has only the film's own surface and buries free carbon only where a quantity says so, so it can miss the decomposition that ends a real window. It assumes that by-products never return, so that an uphill cycle can run, that a dose of Si or B limits itself, and that just one layer of a compound film can react in a cycle, and mixes freely. It also assumes that H and a co-reactant's own species don't crowd the precursor's, though in DFT's layers they do. Many windows rest on that, so a note gives rev-vdW-DF2's value with shared crowding where it differs. Each cycle has its own list of steps, whose choice can change a carbon-bearing precursor's growth hundreds of times, and decide whether there is any. A full layer can jam, since a step's products need their whole size in it, which can give a false lack of growth. Growth can be very sensitive to those sizes: making one residue 7% smaller cut one cycle's a hundredfold, and giving fragments that differ only in H their own sizes, in place of one, moved some onsets by over 200 K, in several functionals alike. Growth counts as the film's where it's near its composition, the precursor doesn't go on depositing with its residues, and no one foreign solid stays favoured, with over one atom a nm² of its foreign elements on the face, through all the doses (in unlimited growth, the precursor's) of the last cycle, or of most of the last ones where they swing. One usually is after some dose, so a real film may be impure. Growth doesn't count as self-limited where a longer dose of the precursor, or of a co-reactant with Al or Zn, was found to raise the deposit steeply, to several layers. All four functionals put every checked deposition from a halide, a carbonyl or RuO4 too far uphill, by about half of its enthalpy's mean size, so a lack of growth, or etching, may be false even where they agree. This model missed our pass mark against published processes (70% of each outcome right, and temperatures within 50 K, better than guessing their median and 75% in order). So did an earlier version, whose cases guided its changes. It ran at its own doses, on flat faces, and is fitted to no case, but wasn't built blind to any. Growth counted, self-limited or not, at any temperature that the paper tried, unless one foreign solid stayed favoured. The figures are rev-vdW-DF2's. Its new cases are too few for a pass. Of 6 processes that grew the metal, it grew it in 3, but all of those are just old cases with one more dose. In 6 that grew an oxide or a nitride, it grew no metal, but nothing else either. For 7 precursors, its temperatures of decomposition were a mean 219 K from the published ones (42% of the absolute temperature; +162 K with its sign), or 120 K (23%; +40 K) if their carbon can become graphite, against 85 K for guessing their median. Many of the published ones are only upper bounds, and one is disputed. On the old cases, which are no test of the changes, it grew the metal in 19 of the 24 that did (RPBE in 4, and rev-vdW-DF2 in 2 if every adsorbate crowds every other), and wrongly in 3 of the 11 that didn't. It was off by 78 K (16%; +58 K) in 18 lowest reported temperatures of growth, against 47 K for guessing, and by 267 K (50%; +255 K) in 8 of decomposition, or 126 K (24%; +37 K) with graphite, against 86 K. Temperatures outside 50 to 650 °C count as those ends, and without graphite 9 of the 15 precursors didn't decompose below 650 °C. Most of the processes that grew the metal burn the ligands of Ru, Rh or Ir, and none confirms the model's growth from a chloride, or of a silicide or an aluminide. The model also missed our pass mark on published processes for Co, Cu, Ni, Pt, W and four nitrides, with no silicide or aluminide among them. They were listed beforehand, but the model was then changed after runs on closely related cycles, and a few weren't calculated. In rev-vdW-DF2 it grew the metal in 13 of 15 that did (7 if every adsorbate crowds every other, and 4 in RPBE), though two of those were only a Cu precursor's own decomposition. The count stayed at 13 until more of nitrogen's steps were added, which made it 14, but that came after these results had been seen, so the gain is no test. It grew the metal in just 2 of 12 more that had been set aside as poorer tests. It grew a conducting nitride in 2 of 10 that did, and only from 450 °C. Of 28 that gave an oxide, another nitride or nothing, it wrongly grew the conductor in 11 (4 with that crowding), and nothing in 14. With O₂ or O₃ as the only co-reactant, all 12 processes of Co, Cu, Ni and W really gave oxides, but it gave the metal in 7. It was off by a mean 122 K (23% of the absolute temperature; +89 K with its sign) in 11 lowest reported temperatures of growth, most of all on the nitrides, against 79 K for guessing their median. In 11 temperatures of decomposition, many only bounds and none on Cu or Ni, it was off by 264 K (51%; +264 K), or 135 K (26%; +84 K) with graphite, against 66 K. Those figures count as 650 °C the 2 that didn't grow below that, and the 7 that didn't decompose (1 with graphite)."], "members": [{"member": "Rh(100)", "note": "The precursor's carbon has no sink in the model's main runs, so any that stays shuts the face, and limits the growth by assumption. A lack of deposition by the precursor alone, or a window's upper end, is therefore no sign that it's stable. In the other limit, if its carbon can also become graphite with no barrier, which may be too easy, the precursor alone first goes on depositing at 175 °C in rev-vdW-DF2. Only bare C atoms and chains become graphite, so any other fragments can jam the face, and delay that by over 100 K.", "rev-vdW-DF2": 0.0, "r²SCAN+rVV10": 0.0, "optB88-vdW": 0.0, "RPBE": 0.0}, {"member": "Rh(111)", "note": "The precursor's carbon has no sink in the model's main runs, so any that stays shuts the face, and limits the growth by assumption. A lack of deposition by the precursor alone, or a window's upper end, is therefore no sign that it's stable. In the other limit, if its carbon can also become graphite with no barrier, which may be too easy, the precursor alone first goes on depositing at 150 °C in rev-vdW-DF2. Only bare C atoms and chains become graphite, so any other fragments can jam the face, and delay that by over 100 K. Near or below the simulated amounts of CHC*, DFT's layers rebuild the face or react, so their saturation is unsure, and a real face may go on reacting.", "rev-vdW-DF2": 0.0, "r²SCAN+rVV10": 0.0, "optB88-vdW": 0.0, "RPBE": 0.0}, {"member": "Rh(211)", "note": "In the model all sites are alike, and each fragment and top has the best place that was found, so on this face every site can act as the step's edge, and the terraces have no paths of their own. The precursor's carbon has no sink in the model's main runs, so any that stays shuts the face, and limits the growth by assumption. A lack of deposition by the precursor alone, or a window's upper end, is therefore no sign that it's stable. In the other limit, if its carbon can also become graphite with no barrier, which may be too easy, the precursor alone first goes on depositing at 150 °C in rev-vdW-DF2. Only bare C atoms and chains become graphite, so any other fragments can jam the face, and delay that by over 100 K. Near or below the simulated amounts of C* and Si*, DFT's layers rebuild the face or react, so their saturation is unsure, and a real face may go on reacting.", "rev-vdW-DF2": 0.0, "r²SCAN+rVV10": 0.0, "optB88-vdW": 0.0, "RPBE": 0.0}], "agreement": {"margin": 25.0, "all methods but RPBE": {"on_each_member's_sign": {"agree": 0, "disagree": 0, "too_close_to_tell": 3}, "on_each_pair's_order": {"agree": 0, "disagree": 0, "too_close_to_tell": 3}}, "all methods": {"on_each_member's_sign": {"agree": 0, "disagree": 0, "too_close_to_tell": 3}, "on_each_pair's_order": {"agree": 0, "disagree": 0, "too_close_to_tell": 3}}, "r²SCAN+rVV10 against rev-vdW-DF2": {"on_each_member's_sign": {"agree": 0, "disagree": 0, "too_close_to_tell": 3}, "on_each_pair's_order": {"agree": 0, "disagree": 0, "too_close_to_tell": 3}, "mean_difference": 0.0, "mean_absolute_difference_as_percent_of_the_mean_size": null, "mean_absolute_difference_in_changes_between_members_as_percent_of_their_mean_size": null}, "optB88-vdW against rev-vdW-DF2": {"on_each_member's_sign": {"agree": 0, "disagree": 0, "too_close_to_tell": 3}, "on_each_pair's_order": {"agree": 0, "disagree": 0, "too_close_to_tell": 3}, "mean_difference": 0.0, "mean_absolute_difference_as_percent_of_the_mean_size": null, "mean_absolute_difference_in_changes_between_members_as_percent_of_their_mean_size": null}, "RPBE against rev-vdW-DF2": {"on_each_member's_sign": {"agree": 0, "disagree": 0, "too_close_to_tell": 3}, "on_each_pair's_order": {"agree": 0, "disagree": 0, "too_close_to_tell": 3}, "mean_difference": 0.0, "mean_absolute_difference_as_percent_of_the_mean_size": null, "mean_absolute_difference_in_changes_between_members_as_percent_of_their_mean_size": null}}}]}